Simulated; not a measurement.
{"formula": "Cs2TiSe2S", "space_group": "P-1", "property": "Bader charges", "method": {"name": "r²SCAN+rVV10, with Bader's analysis of the density", "program": "our DFT code", "known_error": "In our tests on over 100 crystals, our DFT code's and VASP's mean charges of an element differed by 0.01 e in the median, and by about 0.3 e at most, in perchlorates, where our DFT code's match a calculation with all the electrons."}, "notes": ["A Bader charge is not an oxidation state: in a salt it's usually smaller, and in an alloy it also counts how the atoms share the space.", "Our own script averages the atoms' charges, and gives any maximum of the density on a bond between two like atoms of a non-metal or metalloid to those atoms.", "The remaining notes are on the crystal's structure and ground state.", "The gap in r²SCAN+rVV10 is typically 20 to 30% too narrow, by our tests."], "structure": {"cell": {"a": 7.356, "b": 7.888, "c": 9.12, "alpha": 73.16, "beta": 69.24, "gamma": 65.74}, "sites": [["Cs", "2i", 0.0804, 0.19, 0.1511], ["Cs", "2i", 0.3411, 0.5626, 0.3127], ["Ti", "2i", 0.3777, 0.0507, 0.6726], ["Se", "2i", 0.1696, 0.3541, 0.7268], ["Se", "2i", 0.3909, 0.8282, 0.9044], ["S", "2i", 0.2952, 0.9549, 0.4919]], "relaxed_in": "r²SCAN+rVV10", "starting_structure": "a guess, made by putting other elements into another crystal's structure, and relaxing or resizing it with learned potentials"}, "values": {"mean_charges_e": {"Cs": 0.81, "Ti": 1.72, "Se": -1.1, "S": -1.14}, "mean_basin_volumes_Å3": {"Cs": 40.4, "Ti": 10.8, "Se": 45.9, "S": 37.2}}, "ground_state": {"method": "r²SCAN+rVV10", "program": "our DFT code", "energy_above_hull_meV_per_atom": 31, "magnetic_order": "none"}, "run_times": {"this_property": ["Our DFT code, r²SCAN+rVV10 single point with Bader charges (12 atoms, 100 k-points): 25 s on 16 vCPUs (Intel Xeon)."]}}